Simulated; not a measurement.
{"property": "nucleation of a metal on a surface: a small cluster, flat against heaped", "metal": "Ag", "atoms": 5, "substrate": "bare InP(110)", "series": ["Ag clusters on bare InP(110), by the number of atoms", "Clusters of 5 atoms on bare InP(110), by the metal", "Clusters of 5 Ag atoms, by the substrate"], "slab": "The slab was cut from the bulk crystal, with 5 atomic layers and a bare, relaxed back. The lowest 2 are held. Its cell has 60 atoms.", "method": "Plane-wave PAW DFT, with a dipole correction, a 2×2 k-mesh shifted off Γ and 0.03 eV of Gaussian smearing, from which the energies are extrapolated to none. r²SCAN+rVV10 (cutoff 450 eV) chose the structures. PBEsol (420 eV) and rev-vdW-DF2 (420 eV) relaxed those again wherever they give a value, with no wider search. All are on r²SCAN+rVV10's lattice. In the DFT code each final energy had a search for lower electronic states with collinear spins, which doesn't try every magnetic order. There is no spin–orbit, zero-point or thermal term, and no vibrations were calculated. The free atom is in each method's lowest state, which needn't be the real atom's.", "search": "The learned potentials PET-MAD-S v1.6.0 and PET-OMat-S v1.0.0 (with D3) and a third one relaxed 490 random, grown and altered starts, and any that split or came within 4.3 Å of its periodic image was dropped. r²SCAN+rVV10 at 450 eV on a 1×1 k-mesh shifted off Γ began to relax 26 of their low structures, and went on with 7, of which 4 had the full settings. A potential also chose some of the relaxations' steps, but every structure here ends on DFT's own forces (at most 0.06 eV/Å, or 0.08 in the other relaxed methods).", "definitions": "A cluster is heaped if an atom sits on top of others, or stands over 1.2 Å above one and clearly further from the slab, so an upright one counts. Any other is called flat, and can be tilted, puckered or even three-dimensional. Either may be a saddle. One under which a bond of the slab has parted counts apart, as reacted. Reactions, alloying and defects weren't searched for. But for their difference, the energies are of the lower of flat and heaped, and a positive binding is a gain.", "known_errors": "This method missed our own marks against measurements. In r²SCAN+rVV10, dimers' binding on metals had a median error of 47% (0.09 eV; always guessing the measured median gives 34%), too strong in 6 of 14, with the right sign in 10 of 11 changes over 0.1 eV. Lone atoms' binding, nearly all on metals, had a median error of 26% (0.53 eV; always guessing the measured median gives 15%), too strong in 21 of 26, with the right sign in 48 of 62 changes over 0.1 eV. Whether the flat cluster of six is the lower gave the observed wetting in 50 of 59 pairs, and wrongly said 'wets' in 9 and 'does not wet' in 0, while guessing that metals alone are wetted gets 50. No nitride, silica or passivated face was among these. A search of twice the effort from another seed, on 25 random pairs of this sort, ended over 0.1 eV lower for 8 of 129 structures and as much higher for 1 (by at most 1.2 eV, or 11% of that one's binding against free atoms). It found 6 forms that the first hadn't, and missed 3. With a denser mesh (and a metal one layer thicker) or a wider sheet, the binding per atom of 12 clusters of four against free atoms moved by at most 0.09 eV (2%). Heaped less flat moved by at most 0.11 eV (10% of its mean size), but for one case whose new search missed the lowest heap, by 2.0 eV.", "doubts": ["Some of these results are doubtful; see the notes after them."], "note": "Its flat form's atoms differ in height by 1.3 Å, so that form isn't a level layer.", "energies_eV": {"heaped less flat, for the whole cluster (positive if flat is lower)": {"r²SCAN+rVV10": 0.44, "PBEsol": 0.3, "rev-vdW-DF2": 0.38}, "binding per atom, against lone adatoms": {"r²SCAN+rVV10": 0.48, "PBEsol": 0.46, "rev-vdW-DF2": 0.45}, "binding of the last atom, against a lone adatom": {"r²SCAN+rVV10": 0.27, "PBEsol": 0.01, "rev-vdW-DF2": 0.3}, "energy per atom over the bulk metal": {"r²SCAN+rVV10": 0.73, "PBEsol": 0.68, "rev-vdW-DF2": 0.61}, "binding per atom, against free atoms": {"r²SCAN+rVV10": 2.44, "PBEsol": 2.41, "rev-vdW-DF2": 2.15}, "binding against two clusters, of 3 and 2 atoms": {"r²SCAN+rVV10": 0.15, "PBEsol": 0.01, "rev-vdW-DF2": 0.11}}, "agreement_on_the_sign": {"heaped less flat, for the whole cluster (positive if flat is lower)": "all 3 methods agree", "binding per atom, against lone adatoms": "all 3 methods agree"}, "reacted_over_the_lowest_intact_in_r²SCAN+rVV10_eV": -0.25, "structures_in_r²SCAN+rVV10": {"surface_cell_ang": [[12.49, 0.0], [0.0, 11.77]], "flat": {"shape": "planar", "raised_atoms": 0, "distances_between_neighbours_ang": [2.68, 2.69, 2.72, 2.72, 2.81, 2.81, 2.86], "each_atom's_nearest_in_the_slab_ang": ["P 2.41", "In 2.78", "P 2.47", "P 2.46", "In 2.78"], "heights_over_the_clean_slab's_highest_atom_but_H_ang": [1.15, 2.21, 0.96, 0.95, 2.22], "largest_move_of_a_slab_atom_but_H_ang": 0.72, "bader_charge_e": 0.22, "atoms'_Hirshfeld_moments_muB": [0.0, 0.0, 0.0, 0.0, 0.0], "moment_of_the_cell_muB": 1.0, "highest_filled_and_lowest_empty_level_on_the_mesh_from_the_vacuum_eV": [-4.26, -3.58], "binding_within_the_cluster_lifted_off_and_frozen_eV": 6.83, "binding_of_that_frozen_cluster_to_the_slab_eV": 5.38, "distance_to_its_periodic_image_ang": 6.9, "atoms_from_its_middle_ang": ["Ag 0.00 -0.81 -0.34", "Ag -1.42 1.20 0.71", "Ag -2.81 -0.78 -0.54", "Ag 2.80 -0.79 -0.55", "Ag 1.44 1.19 0.72"], "nearest_slab_atoms_ang": ["P 0.00 -2.81 -1.68", "P 4.14 -2.61 -1.53", "P -4.14 -2.61 -1.54", "In -2.10 1.77 -1.92", "In 2.08 1.78 -1.92", "P -0.01 3.17 -1.50"]}, "heaped": {"shape": "three-dimensional", "raised_atoms": 1, "distances_between_neighbours_ang": [2.66, 2.66, 2.73, 2.75, 2.84, 2.86, 2.88, 3.11], "each_atom's_nearest_in_the_slab_ang": ["P 2.59, In 2.81", "P 2.64, In 2.78", "P 2.67, In 2.74, In 2.86", "In 4.14", "P 2.39"], "heights_over_the_clean_slab's_highest_atom_but_H_ang": [1.0, 1.0, 1.32, 3.41, 1.84], "largest_move_of_a_slab_atom_but_H_ang": 0.48, "bader_charge_e": 0.13, "atoms'_Hirshfeld_moments_muB": [0.1, 0.0, 0.0, 0.2, 0.1], "moment_of_the_cell_muB": 1.0, "highest_filled_and_lowest_empty_level_on_the_mesh_from_the_vacuum_eV": [-4.05, -3.73], "binding_within_the_cluster_lifted_off_and_frozen_eV": 6.27, "binding_of_that_frozen_cluster_to_the_slab_eV": 5.49, "distance_to_its_periodic_image_ang": 7.4, "atoms_from_its_middle_ang": ["Ag 2.28 -0.23 -0.71", "Ag -2.76 -0.24 -0.71", "Ag -0.38 1.34 -0.39", "Ag 1.11 0.40 1.69", "Ag -0.25 -1.27 0.13"], "nearest_slab_atoms_ang": ["P -0.32 -2.44 -1.95", "P 3.75 -2.10 -1.72", "P -4.36 -2.10 -1.70", "P -0.30 3.71 -1.62", "In -2.45 2.23 -1.94", "In 1.84 2.26 -1.93"]}, "reacted": {"shape": "planar", "distances_between_neighbours_ang": [2.68, 2.72, 2.78, 2.91], "each_atom's_nearest_in_the_slab_ang": ["P 2.47, P 2.52, P 2.54", "P 2.55, In 2.78", "P 2.58, P 2.73, In 2.85, In 2.89", "P 2.44, In 2.74", "P 2.56, P 2.57, In 2.89"], "heights_over_the_clean_slab's_highest_atom_but_H_ang": [-0.54, 0.85, 0.35, 0.99, 0.73], "slab_bonds_parted": {"In–P": 2}, "largest_move_of_a_slab_atom_but_H_ang": 3.28, "bader_charge_e": 0.44, "atoms'_Hirshfeld_moments_muB": [0.0, 0.1, 0.0, 0.0, 0.1], "moment_of_the_cell_muB": 1.0, "highest_filled_and_lowest_empty_level_on_the_mesh_from_the_vacuum_eV": [-4.5, -4.29], "distance_to_its_periodic_image_ang": 5.0, "atoms_from_its_middle_ang": ["Ag 1.29 -2.68 -1.02", "Ag -1.53 0.77 0.37", "Ag 3.39 1.39 -0.12", "Ag -4.21 0.60 0.51", "Ag 1.05 -0.07 0.25"], "nearest_slab_atoms_ang": ["P -5.11 -1.41 -0.54", "P 1.19 -4.57 -2.59", "P -0.89 -1.49 -0.62", "P 3.26 -1.16 -0.50", "P 3.12 4.09 -0.43", "In -3.09 2.89 -0.51", "In 0.90 2.63 -0.76", "In 5.45 3.18 -1.04", "In 3.19 -0.14 -2.88", "In 1.06 -5.55 0.47", "P 5.32 1.35 -2.83"]}}, "lone_adatom": {"binding_against_the_free_atom_eV": {"r²SCAN+rVV10": 1.96, "PBEsol": 1.95, "rev-vdW-DF2": 1.7}, "in_r²SCAN+rVV10": {"each_atom's_nearest_in_the_slab_ang": ["P 2.66, P 2.70, In 2.82"], "heights_over_the_clean_slab's_highest_atom_but_H_ang": [0.6], "largest_move_of_a_slab_atom_but_H_ang": 0.48, "bader_charge_e": 0.13, "atoms'_Hirshfeld_moments_muB": [0.3], "moment_of_the_cell_muB": 1.0, "highest_filled_and_lowest_empty_level_on_the_mesh_from_the_vacuum_eV": [-4.81, -4.2]}}, "free_atom's_unpaired_electrons": {"r²SCAN+rVV10": 1.0, "PBEsol": 1.0, "rev-vdW-DF2": 1.0, "HSE06+D3(BJ)": 1.0}, "bulk_metal_cohesive_energy_eV": {"r²SCAN+rVV10": 3.17, "PBEsol": 3.09, "rev-vdW-DF2": 2.77}, "clean_slab_in_r²SCAN+rVV10": {"band_edges_from_the_vacuum_on_a_2x2_mesh_through_Gamma_eV": [-5.41, -4.07]}, "other_runs": "Those of the lone adatom, the clean slab and the other references are in this pair's record of two atoms, and each smaller cluster's in its own.", "notes_on_the_results": {"doubts": ["An atom of the heaped cluster of 4 lies 1.9 Å below the slab's highest atom but H, and so in the surface or a hollow of it.", "Under the flat cluster, a slab atom over 4.5 Å away moved by 0.7 Å, so its energy may include a change of the surface itself.", "The lowest cluster of 4 lies at another depth than this size's, by over 1.5 Å. So a binding that counts from such a one includes a change of place, and can be large and of either sign.", "With 5 Ag a reacted structure lies lower in r²SCAN+rVV10, so the intact ones that the energies use are only metastable."]}, "run_times": ["relaxations with a learned potential, and not DFT, 5 runs (65 atoms): 1 to 14 s each on one shared H100.", "search for a cluster's structures on the learned potential PET-MAD-S v1.6.0 (65 atoms): 251 s on 8 vCPUs (Intel Xeon).", "search for a cluster's structures on the learned potential PET-OMat-S v1.0.0 (65 atoms): 493 s on 8 vCPUs (AMD EPYC).", "r²SCAN+rVV10 points of a first look at a cluster, in the DFT code, 12 runs (65 atoms): 78 to 222 s each on 8 vCPUs (AMD EPYC, AMD EPYC 9755).", "r²SCAN+rVV10 points of a first look at a cluster (first steps chosen on PET-OMat-S v1.0.0, corrected to them), in the DFT code, 6 runs (65 atoms): 143 to 319 s each on 8 vCPUs (AMD EPYC 9755).", "r²SCAN+rVV10 points of a first look at a cluster (first steps chosen on PET-MAD-S v1.6.0, corrected to them), in the DFT code, 8 runs (65 atoms): 172 to 380 s each on 8 vCPUs (AMD EPYC 9755, Intel Xeon).", "r²SCAN+rVV10 points that relax a cluster, in the DFT code, 3 runs (65 atoms): 84 to 92 s each on 8 vCPUs (AMD EPYC 9755, Intel Xeon).", "r²SCAN+rVV10 points that relax a cluster (first steps chosen on PET-OMat-S v1.0.0, corrected to them), in the DFT code (65 atoms): 187 s on 8 vCPUs (AMD EPYC 9755).", "r²SCAN+rVV10 points that relax a cluster (first steps chosen on PET-MAD-S v1.6.0, corrected to them), in the DFT code, 3 runs (65 atoms): 231 to 394 s each on 8 vCPUs (AMD EPYC 9755).", "r²SCAN+rVV10 points that relax a cluster, with the search for lower states, in the DFT code, 3 runs (65 atoms): 262 to 345 s each on 16 vCPUs (AMD EPYC, AMD EPYC 9755).", "r²SCAN+rVV10 points that relax a cluster, with the search for lower states (first steps chosen on PET-MAD-S v1.6.0, corrected to them), in the DFT code (65 atoms): 605 s on 16 vCPUs (Intel Xeon).", "PBEsol points that relax a cluster, with the search for lower states, in the DFT code, 2 runs (65 atoms): 195 to 446 s each on 16 vCPUs (Intel Xeon).", "rev-vdW-DF2 points that relax a cluster, with the search for lower states, in the DFT code, 2 runs (65 atoms): 295 to 320 s each on 16 vCPUs (AMD EPYC 9755, Intel Xeon 6975P-C).", "r²SCAN+rVV10 single points of a cluster lifted off its slab, with the search for lower states, in the DFT code, 2 runs (5 atoms): 164 to 170 s each on 8 vCPUs (AMD EPYC 9755, Intel Xeon)."]}